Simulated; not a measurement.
{"property": "segregation of a dopant, solute or vacancy to a planar fault", "host": "SiC", "host_structure": "6H", "fault": "single Shockley stacking fault (4,2) on (0 0 0 1)", "guest": "Sb on a site of Si, at a charge of +1", "series": ["Guests on sites of Si at the single Shockley stacking fault (4,2) on (0 0 0 1) in 6H-SiC"], "definition": "A segregation energy is that of the cell with the guest at a site, less that with it at the reference, 13.5 Å from the fault's middle. A negative one means that the fault binds the guest. The fault's numbers are Zhdanov's, counted towards the Si face. The cell has a uniform background of opposite charge, and no free carriers. The record is for this charge alone, which needn't be the stable one. The fault is polar: in r²SCAN an electron's potential energy steps by +0 eV across it, as the height rises towards the cation face. So a positive guest lies 0.000 eV higher anywhere below the fault, until free carriers screen the step. Its energies are shifted to count from the crystal on the other side, with the repeated cell's own field taken out. Every method takes r²SCAN's step, so they agree more than they otherwise would. The perfect crystal has three unlike sites, of which two were tried far from the fault, and the reference is the lower, which is cubic. Far from the fault the hexagonal one lies 0.002 eV higher in r²SCAN, and that much of such a site's energy isn't the fault's doing.", "method": "r²SCAN, with plane waves and PAW, in a fixed periodic cell of 288 sites, in which the faults lie 30 Å apart and the guest 10.7 Å from its images. The learned potential PET-MAD, which knows no charge, relaxed 24 starts, with the guest or its neighbours pushed off each site. r²SCAN relaxed every atom, from each ideal site, shaken and without symmetry. The plane waves faded out smoothly about a cutoff of 390 eV, with Gaussian smearing of 0.01 eV, and energies are taken to zero width. The k-mesh was 2×2×1, shifted off Γ. The DFT code's search for lower electronic states ran on each final structure, and included magnetic ones. HSE06 and PBEsol repeated the main sites as single points on r²SCAN's structures, at 390 and 390 eV. The structures were scaled by 1.000 for PBEsol, which brings the pure host to that functional's own volume. There is no spin–orbit coupling, and no vibration or temperature. Neighbours are listed out to 2.30 Å, or to 1.22 times the nearest one's distance if that is more.", "known_errors": "No segregation energy has been checked against a measurement. Wider or longer cells moved ten guests' energies by 0.003 eV (3%) on average, and at most by 0.019. A search with about three times the starts, and harder shakes, changed one of 32 cases drawn at random by over 0.01 eV: an interstitial H, by 0.08. None of those guests had a lone pair.", "segregation_energy_on_the_site_nearest_the_fault's_middle_eV": {"r2SCAN": 0.058, "HSE06": 0.058, "PBEsol": 0.051}, "agreement": "The methods agree on the sign. They span 0.007, or 13% of their mean size.", "lowest_site_near_the_fault": {"height_ang": -3.47, "segregation_energy_eV": {"r2SCAN": 0.007, "HSE06": 0.005, "PBEsol": 0.003}}, "sites": [{"height_ang": -0.95, "segregation_energy_eV": {"r2SCAN": 0.058, "HSE06": 0.058, "PBEsol": 0.051}, "r2SCAN": {"without_the_guest": {"stacking": "cubic", "neighbours_ang": "4 C at 1.886", "bader_charge_e": 2.89}, "neighbours_ang": "4 C at 2.058", "move_off_the_site_ang": 0.0, "bader_charge_e": 1.77, "gap_on_a_mesh_that_misses_the_band_edges_eV": 2.12}}, {"height_ang": 1.57, "segregation_energy_eV": {"r2SCAN": 0.046, "HSE06": 0.051, "PBEsol": 0.043}, "r2SCAN": {"without_the_guest": {"stacking": "hexagonal", "neighbours_ang": "3 C at 1.886, 1 C at 1.894", "bader_charge_e": 2.89}, "neighbours_ang": "3 C at 2.060, 1 C at 2.066", "move_off_the_site_ang": 0.0, "bader_charge_e": 1.76, "gap_on_a_mesh_that_misses_the_band_edges_eV": 2.2}}, {"height_ang": -3.47, "segregation_energy_eV": {"r2SCAN": 0.007, "HSE06": 0.005, "PBEsol": 0.003}, "r2SCAN": {"without_the_guest": {"stacking": "cubic", "neighbours_ang": "4 C at 1.886", "bader_charge_e": 2.89}, "neighbours_ang": "4 C at 2.059", "move_off_the_site_ang": 0.0, "bader_charge_e": 1.77, "gap_on_a_mesh_that_misses_the_band_edges_eV": 2.14}}, {"height_ang": 4.09, "segregation_energy_eV": {"r2SCAN": 0.049}, "r2SCAN": {"without_the_guest": {"stacking": "cubic", "neighbours_ang": "4 C at 1.885", "bader_charge_e": 2.9}, "neighbours_ang": "4 C at 2.056", "move_off_the_site_ang": 0.0, "bader_charge_e": 1.81, "gap_on_a_mesh_that_misses_the_band_edges_eV": 2.32}}, {"height_ang": -13.54, "role": "the reference", "stands_at_eV": 0.0, "r2SCAN": {"without_the_guest": {"stacking": "cubic", "neighbours_ang": "4 C at 1.885", "bader_charge_e": 2.9}, "neighbours_ang": "4 C at 2.057", "move_off_the_site_ang": 0.01, "bader_charge_e": 1.8, "gap_on_a_mesh_that_misses_the_band_edges_eV": 2.39}}, {"height_ang": 14.16, "segregation_energy_eV": {"r2SCAN": 0.002}, "r2SCAN": {"without_the_guest": {"stacking": "hexagonal", "neighbours_ang": "3 C at 1.886, 1 C at 1.894", "bader_charge_e": 2.88}, "neighbours_ang": "3 C at 2.060, 1 C at 2.066", "move_off_the_site_ang": 0.0, "bader_charge_e": 1.76, "gap_on_a_mesh_that_misses_the_band_edges_eV": 2.4}}], "clean_fault_r2SCAN": {"energy_mJ_per_m2": 2.3, "expansion_along_the_normal_ang": 0.0, "volume_for_each_site_ang3": 10.33}, "perfect_crystal_r2SCAN": {"space_group": "P6_3mc (186)", "unstrained_cell_to_which_the_indices_refer": {"a_ang": 3.079, "b_ang": 3.079, "c_ang": 15.107, "alpha": 90.0, "beta": 90.0, "gamma": 120.0}, "bulk_modulus_at_fixed_shape_and_sites_GPa": 227, "unstrained_gap_eV": 2.4}, "structures_r2SCAN": {"about": "The atoms are those nearest the guest, in Å from it, with z along the fault's normal.", "cell_ang": [[9.236, -5.332, 0.0], [0.0, 10.664, 0.0], [-1.539, -0.889, 30.214]], "at_a_height_of_-0.95_ang": ["Sb 0.000 0.000 0.000", "C -1.680 -0.970 -0.687", "C 1.680 -0.970 -0.687", "C 0.000 1.939 -0.687", "C 0.000 0.000 2.060", "Si 1.569 2.715 0.004", "Si 3.136 0.001 0.004", "Si -1.567 -2.716 0.004", "Si 1.567 -2.716 0.004", "Si -3.136 0.001 0.004", "Si -1.569 2.715 0.004", "Si -1.567 -0.905 -2.575", "Si 1.567 -0.905 -2.575", "Si 0.000 1.809 -2.575", "Si 1.571 0.907 2.575", "Si 0.000 -1.814 2.576", "Si -1.572 0.907 2.575"], "at_the_reference": ["Sb 0.000 0.000 0.000", "C -1.677 0.968 -0.689", "C 0.000 -1.937 -0.689", "C 1.677 0.968 -0.689", "C 0.000 0.000 2.060", "Si 1.566 2.716 -0.004", "Si 3.135 -0.002 -0.004", "Si -1.569 -2.714 -0.004", "Si 1.569 -2.714 -0.004", "Si -3.135 -0.002 -0.004", "Si -1.566 2.716 -0.004", "C 0.000 0.000 -3.138", "Si -1.573 -0.908 2.565", "Si 0.000 1.816 2.565", "Si 1.573 -0.908 2.565", "Si -1.570 0.906 -2.582", "Si 0.000 -1.813 -2.582", "Si 1.570 0.906 -2.582"]}, "run_times": ["r²SCAN relaxation of the perfect crystal, in the DFT code (12 atoms): 18 s on 8 vCPUs (AMD EPYC).", "r²SCAN relaxation of a fault, with single points of it and of the perfect crystal, in the DFT code, 2 runs (24 to 36 atoms): 71 to 81 s each on 16 vCPUs (AMD EPYC, Intel Xeon 6975P-C).", "a search of a guest's sites and forms on the learned potential PET-MAD (288 atoms): 128 s on 16 vCPUs (Intel Xeon).", "r²SCAN runs of the wide cell without a guest, in the DFT code, 2 runs (288 atoms): 25 to 174 s each on 16 vCPUs (AMD EPYC 9755).", "r²SCAN relaxation and single point of a guest at one site, in the DFT code, 6 runs (288 atoms): 220 to 349 s each on 16 vCPUs (Intel Xeon).", "HSE06 single points on r²SCAN's structures, in the DFT code (288 atoms): 2,567 s on 32 vCPUs (AMD EPYC 9755).", "PBEsol search for the perfect crystal's volume, in the DFT code (12 atoms): 4 s on 8 vCPUs (AMD EPYC).", "PBEsol single points on r²SCAN's structures, in the DFT code, 4 runs (288 atoms): 95 to 159 s each on 16 vCPUs (Intel Xeon)."]}